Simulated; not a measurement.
{"series": "On bare CaO(100), a reagent converts the oxide: one Ca atom leaves with F ligands, and the rest of the reagent stays", "what_changes": "the reagent", "about": "These values are gathered from the members' own records, and the series may have further members that aren't given here. A pair of members is compared in the methods that have both. The methods disagree on it if two put it in opposite orders, each by more than any stated margin, and it's otherwise too close to tell if one is within that margin. Signs are counted likewise. A percentage is null where the mean size is within the margin. Agreement between methods doesn't show that they're right.", "quantities": [{"quantity": "the energy of the conversion, in eV", "methods_and_checks": ["A model of a step in thermal atomic layer etching. Materials and reagents are varied systematically, so this pair needn't be a known or workable etch. Each value is the energy of its equation's right side less the left, so a large positive one is a very unfavourable step. What isn't in square brackets is a gas. Each gas is the one written molecule, though some would condense or form dimers, as those of Al and Ga do strongly. A conversion counts from the free reagent and the bare surface, so it includes the binding of all that stays. The merely adsorbed reagent may lie far lower, so a negative value doesn't show that the oxide is etched. Plane-wave PAW DFT, with no zero-point terms. Learned potentials proposed the structures, r²SCAN+rVV10 converged them, and any other method is a single point on those. RPBE has no dispersion term, so can put a state that dispersion binds, as it does a large adsorbed molecule, far too high. This sort of step hasn't been checked against measurements on surfaces. With two or more ligands on the atom, one search alone can miss a far lower form. "], "members": [{"member": "MoF₆", "note": "[surface] + MoF₆ → [converted surface, 4 F] + CaF₂. In the converted surface, 3 of the surface's own O have changed site. That state's energy includes this, on which the methods can differ much. HSE06-D3(BJ) is less sure here.", "r²SCAN+rVV10": -4.39, "HSE06-D3(BJ)": -4.81, "rev-vdW-DF2": -4.31, "RPBE": -4.94, "ωB97M-V": -4.67}, {"member": "NbF₅", "note": "[surface] + NbF₅ → [converted surface, 3 F] + CaF₂.", "r²SCAN+rVV10": -1.69, "HSE06-D3(BJ)": -1.85, "rev-vdW-DF2": -1.63, "RPBE": -1.59, "ωB97M-V": -1.74}, {"member": "SiF₄", "note": "[surface] + SiF₄ → [converted surface, 2 F] + CaF₂.", "r²SCAN+rVV10": 0.51, "HSE06-D3(BJ)": 0.4, "rev-vdW-DF2": 0.39, "RPBE": 0.1, "ωB97M-V": 0.46}, {"member": "TiF₄", "note": "[surface] + TiF₄ → [converted surface, 2 F] + CaF₂.", "r²SCAN+rVV10": -0.1, "HSE06-D3(BJ)": -0.17, "rev-vdW-DF2": -0.08, "RPBE": -0.19, "ωB97M-V": -0.05}, {"member": "WF₆", "note": "[surface] + WF₆ → [converted surface, 4 F] + CaF₂. In the converted surface, 3 of the surface's own O have changed site. That state's energy includes this, on which the methods can differ much. HSE06-D3(BJ) is less sure here.", "r²SCAN+rVV10": -3.51, "HSE06-D3(BJ)": -3.84, "rev-vdW-DF2": -3.5, "RPBE": -4.06, "ωB97M-V": -3.64}], "agreement": {"margin": 0.03, "all methods but RPBE": {"on_each_member's_sign": {"agree": 5, "disagree": 0}, "on_each_pair's_order": {"agree": 10, "disagree": 0}}, "all methods": {"on_each_member's_sign": {"agree": 5, "disagree": 0}, "on_each_pair's_order": {"agree": 10, "disagree": 0}}, "HSE06-D3(BJ) against r²SCAN+rVV10": {"on_each_member's_sign": {"agree": 5, "disagree": 0}, "on_each_pair's_order": {"agree": 10, "disagree": 0}, "mean_difference": -0.218, "mean_absolute_difference_as_percent_of_the_mean_size": 10.7, "mean_absolute_difference_in_changes_between_members_as_percent_of_their_mean_size": 7.0}, "rev-vdW-DF2 against r²SCAN+rVV10": {"on_each_member's_sign": {"agree": 5, "disagree": 0}, "on_each_pair's_order": {"agree": 10, "disagree": 0}, "mean_difference": 0.01, "mean_absolute_difference_as_percent_of_the_mean_size": 2.8, "mean_absolute_difference_in_changes_between_members_as_percent_of_their_mean_size": 3.4}, "ωB97M-V against r²SCAN+rVV10": {"on_each_member's_sign": {"agree": 5, "disagree": 0}, "on_each_pair's_order": {"agree": 10, "disagree": 0}, "mean_difference": -0.092, "mean_absolute_difference_as_percent_of_the_mean_size": 5.5, "mean_absolute_difference_in_changes_between_members_as_percent_of_their_mean_size": 5.6}, "RPBE against r²SCAN+rVV10": {"on_each_member's_sign": {"agree": 5, "disagree": 0}, "on_each_pair's_order": {"agree": 10, "disagree": 0}, "mean_difference": -0.3, "mean_absolute_difference_as_percent_of_the_mean_size": 16.7, "mean_absolute_difference_in_changes_between_members_as_percent_of_their_mean_size": 13.3}}}]}